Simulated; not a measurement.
{"reaction": "Mo(CH2CHCH2)Cp(CO) + H2 → MoH2(CH2CHCH2)Cp(CO)", "what": "Oxidative addition in the gas: the metal inserts into the H–H bond of H2.", "abbreviations": {"Cp": "cyclopentadienyl, C5H5", "CH2CHCH2": "allyl"}, "about": "One reaction of two uncharged molecules in the gas. The first is a precursor for atomic layer or chemical vapour deposition, a fragment of one or the product of its earlier exchanges, and the other a co-reactant, etchant, by-product or radical that it may meet. Such reactions run where doses overlap, and are only analogues of those on a surface. The reaction was listed by rule, so the same pair may react faster in another way, and its molecules may never have been made. Each is taken as a monomer, though some, such as BH3 and many of Al's, dimerise. Formulas show which atoms are joined, and no multiple bonds.", "method": {"program": "PySCF 2.15.1, in Gaussian basis sets with density fitting. Elements beyond Kr have scalar-relativistic core potentials, and lighter ones no relativity.", "search": "The learned potential OrbMol-v2 searched each molecule's shapes, conformers and spins. It sought the path from random guesses with the bonds half made, and by drawing the free molecules together, and followed each saddle down on both sides. Isomers of one complex are taken to interconvert freely.", "structures": "The lowest few forms of each molecule and the lowest path's saddles were relaxed in ωB97X-D3(BJ), in def2-TZVP with def2-SVP on C and H. So were that path's intermediates, and the reactants' complex and the deepest one where the potential binds them by over 34 kJ/mol, in one whole spin. That functional also gave the harmonic vibrations (by finite differences), the dipoles, the Mayer bond orders and the Hirshfeld charges, whose free atoms are spherical, spin-restricted Hartree–Fock ones.", "energies": "Single points on those structures in def2-TZVPD, with no counterpoise correction. ωB97M-V is the main method, and each molecule has the spin that is lowest in it. Open shells are unrestricted, and so is a singlet saddle, pair's complex or molecule with a partly filled d shell, where ωB97X-D3(BJ) finds that lower. Those states were tested for stability only in that functional, from which the others start. The d⁰ molecules of Cr, Ru and Os were tested too, unless a doubt says otherwise, but are taken as open shells only where all four functionals prefer that by 8 kJ/mol or more, since exact exchange favours it. Other singlet molecules are restricted and untested. r²SCAN has no exact exchange, and usually puts barriers too low. Spin–orbit coupling is left out, but for the levels of free O, OH and halogen atoms, which are from separate first-order PBE0 runs in our DFT code.", "thermal_terms": "Ideal gases at 1 bar, of rigid rotors with unscaled harmonic vibrations, each in one conformer. The entropy of modes under about 100 cm⁻¹ is damped by Grimme's formula. All the methods share these terms.", "rates": "Transition-state theory from the free reactants over each saddle, with Eckart's tunnelling. That is in series with their meeting, as hard spheres 5 Å across, and with the products' parting, by detailed balance with such a meeting (or for a single product, with its falling apart at kT/h). They're forward rates, in the limit of high pressure, with any complex in a steady state. An error of 10 kJ/mol changes one eightfold at 300 °C. The shared entropies' error can be tenfold too, and isn't in the spread."}, "known_errors": ["Against measurements on small molecules, ωB97M-V missed three of our five marks. Its reaction enthalpies are off by 7 kJ/mol on average (8%) in 27 cases with no transition metal, which passed, and by 20 (24%) in 14 with one, which missed. Its 16 rates of abstraction are off threefold on average, which passed. Its 12 other rates are off twentyfold, and their changes between like cases by 106%, which missed. The worst are its only two of transition metals: Ti(NMe2)4 with NH3 is ten million times too slow, for no known reason, and Fe(CO)4 with H2, which changes spin, 20,000 times too fast. Its 20 activation energies are off by 7 kJ/mol (42%), which missed. In that order CCSD(T), which lacks that Ti case, is off by 6%, 16%, elevenfold, eightfold and 21%. Four more cases have no calculated rate. Nearly all the rates are of silanes and germanes, and none is of Mo, W, Ru, Rh or Ir, nor of an exchange between centres, a silylation, an addition to an oxo or a transfer of O.", "In 47 random cases with a rate, most of them small, a separate search from other random starts gave one over ten times higher in 1 (2%), by 300,000 times, and over ten times lower in 2.", "DFT refines only the potential's lowest saddle for a stage, unless that fails. "], "molecules": {"Mo(CH2CHCH2)Cp(CO)": {"spin": "singlet", "other_spins_over_it_kJ_mol": {"triplet": {"ωB97M-V": 10.3, "PW6B95-D3(BJ)": 19.9, "PBE0-D3(BJ)": 11.0, "r²SCAN-D4": 9.8}}, "charges_e": ["Mo +0.43"], "dipole_D": 2.47, "symmetry_number": 1}, "H2": {"spin": "singlet", "reacting_bonds": ["H–H 0.76 Å, order 1.00"], "dipole_D": 0.0, "symmetry_number": 2}, "MoH2(CH2CHCH2)Cp(CO)": {"spin": "singlet", "reacting_bonds": ["Mo–H 1.67 Å, order 0.77"], "charges_e": ["Mo +0.38"], "dipole_D": 3.31, "symmetry_number": 1}}, "the_parted_bond_in_the_product": "H–H 2.91 Å, order 0.00", "reaction_enthalpy_at_298_K_kJ_mol": {"ωB97M-V": -91.1, "PW6B95-D3(BJ)": -85.3, "PBE0-D3(BJ)": -99.9, "r²SCAN-D4": -97.8, "range": "14.6 kJ/mol, 16% of their mean size", "signs": "agree"}, "of_which_zero_point_kJ_mol": 19.0, "reaction_entropy_at_298_K_J_mol_K": -129.4, "ωB97M-V_reaction_free_energy_at_1_bar_kJ_mol": {"100 °C": -42.6, "200 °C": -29.1, "300 °C": -15.4, "400 °C": -1.6}, "paths": [{"whole_spin": "singlet", "tries": 116, "path": "The lowest found. A lower one may exist.", "stages": [{"no_barrier": "On the potential the free reactants can fall together into an intermediate with both the old and the new bonds with no barrier. ωB97X-D3(BJ) single points at 21 places on that approach, from +52 to -76 kJ/mol over those molecules in their lowest spins, show none over 4 kJ/mol, though one between two of them wouldn't show, and that functional and basis tend to bind more than ωB97M-V does."}, {"saddle_between": "an intermediate with both the old and the new bonds and the product, by descents in DFT", "imaginary_mode_cm-1": "509i", "enthalpy_over_the_free_reactants_at_298_K_kJ_mol": {"ωB97M-V": -79.6, "PW6B95-D3(BJ)": -76.4, "PBE0-D3(BJ)": -91.7, "r²SCAN-D4": -89.1, "range": "15.3 kJ/mol, 18% of their mean size", "signs": "agree"}, "of_which_zero_point_kJ_mol": 13.6, "entropy_at_298_K_J_mol_K": -124.5, "parting": ["H–H 1.28 Å, order 0.18"], "forming": ["Mo–H 1.69 Å, order 0.65", "Mo–H 1.68 Å, order 0.66"], "charge_on_the_first_reactants_atoms_e": 0.06, "structure_Å": "Mo 0.00 0.00 0.00; C -1.86 -1.28 -0.66; H -2.54 -0.89 -1.42; H -2.33 -1.62 0.27; C -0.64 -1.84 -1.07; H -0.36 -1.80 -2.13; C 0.30 -2.24 -0.08; H 1.28 -2.60 -0.43; H -0.06 -2.76 0.81; C 1.44 0.52 -1.79; H 1.42 0.01 -2.75; C 2.23 0.14 -0.66; H 2.90 -0.71 -0.60; C 2.02 1.09 0.38; H 2.50 1.09 1.36; C 1.08 2.04 -0.10; H 0.70 2.90 0.45; C 0.73 1.69 -1.44; H 0.06 2.25 -2.09; C -0.27 -0.46 1.87; O -0.38 -0.69 2.99; H -1.15 0.94 0.81; H -1.43 0.78 -0.42"}], "lowest_complexes_found": [{"what": "an intermediate with both the old and the new bonds", "enthalpy_over_the_free_reactants_at_298_K_kJ_mol": {"ωB97M-V": -79.1, "PW6B95-D3(BJ)": -76.7, "PBE0-D3(BJ)": -89.8, "r²SCAN-D4": -85.1, "range": "13.1 kJ/mol, 16% of their mean size", "signs": "agree"}, "entropy_at_298_K_J_mol_K": -121.8, "parting": ["H–H 0.94 Å, order 0.48"], "forming": ["Mo–H 1.76 Å, order 0.41", "Mo–H 1.76 Å, order 0.42"], "charge_on_the_first_reactants_atoms_e": -0.01}]}], "rates": {"°C": [100, 200, 300, 400], "log10_rate_constant_cm3_per_molecule_and_s": {"ωB97M-V": [-8.8, -8.8, -8.7, -8.7], "PW6B95-D3(BJ)": [-8.8, -8.8, -8.7, -8.7], "PBE0-D3(BJ)": [-8.8, -8.8, -8.7, -8.7], "r²SCAN-D4": [-8.8, -8.8, -8.7, -8.7], "range": [0.0, 0.0, 0.0, 0.0]}, "ωB97M-V_log10_chance_per_collision": [0.0, 0.0, 0.0, 0.0], "ωB97M-V_limited_at_300_°C_by": "the reactants' meeting, so this is only a ceiling, and the need to line up can make the real rate far lower", "ωB97M-V_tunnelling_factor_at_the_highest_saddle": [1.0, 1.0, 1.0, 1.0]}, "doubts": ["A single product has to lose its energy in collisions, so at a reactor's low pressure the rate can be far lower, or the product may fall apart in another way.", "Some of these results are doubtful; see the notes after them."], "notes_on_the_results": {"doubts": ["Its highest saddle lies below the free reactants in electronic energy, where transition-state theory overstates the rate."]}, "run_times": ["search over shapes, conformers and spins, with the learned potential OrbMol-v2, 3 runs (2 to 23 atoms): 12 to 292 s each on 4 vCPUs (AMD EPYC, Intel Xeon).", "ωB97X-D3(BJ) relaxations and vibrations, and single points in four functionals, in PySCF, 2 runs (21 to 23 atoms): 3,710 to 5,896 s each on 8 vCPUs (AMD EPYC).", "ωB97X-D3(BJ) relaxations and vibrations, and single points in four functionals, in PySCF (2 atoms): 8 s on 4 vCPUs (AMD EPYC).", "search for a reaction's path, with the learned potential OrbMol-v2 (23 atoms): 1,101 s on 16 vCPUs (AMD EPYC).", "ωB97X-D3(BJ) single points along a path, in PySCF (23 atoms): 1,439 s on 8 vCPUs (Intel Xeon).", "ωB97X-D3(BJ) saddle search and vibrations, and single points in four functionals, in PySCF (23 atoms): 4,612 s on 8 vCPUs (Intel Xeon).", "ωB97X-D3(BJ) relaxation of a complex, its vibrations, and single points in four functionals, in PySCF (23 atoms): 3,008 s on 8 vCPUs (Intel Xeon)."]}